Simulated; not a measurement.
{"material": "F-43m SiC(110) on Amm2 BaTiO₃(100)", "family": "junctions of semiconductors and insulators", "design": {"substrate": "BaTiO3 Amm2", "film": "SiC", "fit": 1}, "method": "One abrupt interface between two stoichiometric slabs in vacuum, at 0 K, with the film strained to the substrate. Indices are on the axes of each space group's standard setting. Each crystal was relaxed beforehand in r²SCAN+rVV10 in VASP. The learned potential PET-MAD ranked its faces and endings, and with D3 chose the arrangement, and but for magnetic metals and some other magnets set the film's thinning and inner displacements and each slab's far face, which DFT holds as they are. r²SCAN+rVV10 in our DFT code (PAW, 480 eV, dipole correction) relaxed up to 6 Å on each side of the interface, and the same atoms of each slab alone, for up to three pairs of endings. The values are those of the pair with the highest work of separation less the cost of its two cuts, which is the potential's less what the bare slabs gain in DFT. Band edges are those of the unstrained bulk crystals in HSE06, plus any spin–orbit shift from r²SCAN in VASP, lined up by the atoms' potentials in each slab's middle, and followed to the interface along any field there.", "check_against_measurements": {"summary": "The valence offsets were compared with published measurements on 103 pairs, whatever face was measured, and the conduction offsets on 40, many of them derived from measured gaps. They were 0.91 and 0.93 eV off (root mean square). Half of the valence offsets were within 0.38 eV, but 19 missed by over 1 eV, and the worst by 3.9 eV. Sorted afterwards, those with a face that is said to be made neutral by a partly filled plane, or with a warning of a field, did no better than predicting no change, and those with a gap of over 6 eV were about 1.2 eV off. The work and the dipole are unchecked. About a fifth of the library was added after this comparison: most of its magnets, ordered alloys and semimetals, every crystal of over 24 atoms, and those with Pr, Nd or a noble gas.", "properties": {"valence offset": {"bar": "missed, with a mean error in a change of 0.92 eV, against a bar of 0.35 and 1.76 for predicting no change", "least_change_taken_as_resolved": "0.95 eV"}, "conduction offset": {"bar": "missed, with a mean error in a change of 0.70 eV, against a bar of 0.35 and 1.42 for predicting no change", "least_change_taken_as_resolved": "0.95 eV"}}}, "known_limit": "Our DFT code often warns that a k-mesh, which is shifted off Γ, lacks the crystal's symmetry. For 107 bulk crystals with that warning, the HSE06 gaps were within 0.1 eV of VASP's. Its effect on the slabs is untested.", "warnings": ["Nothing tests how far the two crystals would react in time, or whether this interface could be grown. Other faces, endings or oxygen contents can give very different values."], "caution": "Some of these results are doubtful; see the notes after them.", "substrate": {"formula": "BaTiO3", "space_group": "Amm2", "lattice_lengths_A": [3.972, 5.668, 5.683], "face": "(100)", "cells_in_the_ending": 1, "outer_planes_before_relaxing": "TiO₂, BaO at 2.0 Å", "on_the_relaxed_bare_face": "each element's outermost atom lies at a depth of 0.0 Å for O, 0.1 Å for Ti and 1.9 Å for Ba", "hse06_gap_eV": 3.52, "r2scan_rvv10_gap_without_spin_orbit_coupling_eV": 2.44, "spin_orbit_coupling_included": true, "bare_ionisation_energy_eV": 7.51, "bare_electron_affinity_eV": 4.0}, "film": {"formula": "SiC", "space_group": "F-43m", "lattice_lengths_A": [4.35, 4.35, 4.35], "face": "(110)", "cells_in_the_ending": 1, "outer_planes_before_relaxing": "SiC, SiC at 1.5 Å", "on_the_relaxed_bare_face": "each element's outermost atom lies at a depth of 0.0 Å for C and 0.2 Å for Si", "note": "The lattice lengths are the unstrained crystal's, and the bare levels the strained film's.", "hse06_gap_eV": 2.22, "r2scan_rvv10_gap_without_spin_orbit_coupling_eV": 1.68, "spin_orbit_coupling_included": false, "bare_ionisation_energy_eV": 6.74, "bare_electron_affinity_eV": 4.52}, "fit": "6 cells of SiC(110) on 5 of BaTiO₃(100), with [001] along [031], in 80.5 Å² and 269 atoms; the film is strained by +3.0% and −2.6% in the plane and −0.6% along its normal", "values": {"valence_offset_eV": 2.58, "conduction_offset_eV": 1.29, "work_of_separation_J_per_m2": 2.48, "shortest_distance_across_A": 1.68, "interface_dipole_eV": 1.81, "alignment": "staggered (type II), with the lower conduction edge in BaTiO₃ and the higher valence edge in SiC"}, "standard_errors": {"valence_offset_eV": 0.05, "conduction_offset_eV": 0.05, "interface_dipole_eV": 0.05}, "definitions": {"valence_offset_eV": "The film's valence edge less the substrate's.", "conduction_offset_eV": "The film's conduction edge less the substrate's.", "work_of_separation_J_per_m2": "The energy to part the interface into two relaxed slabs, with the film still strained.", "shortest_distance_across_A": "The shortest distance between an atom of the substrate and one of the film.", "interface_dipole_eV": "How far joining raises the film's levels against the substrate's, from where a common vacuum level puts them.", "standard_errors": "Rough allowances for tied endings, a field in a slab, charge in r²SCAN's bands or a semimetal's gap on the k-mesh. They aren't statistical, and leave out the method's own error."}, "search": ["the learned potential PET-MAD, with D3's dispersion, relaxed 32 placings of 2 pairs of endings, and has a work of separation of 2.65 J/m² for this one", "BaTiO₃ ends, before relaxing and in one cell of its face, in TiO₂, BaO at 2.0 Å", "SiC ends, before relaxing and in one cell of its face, in SiC, SiC at 1.5 Å"], "other_endings": [], "bonding": "shortest distance across 1.68 Å (Si–O, the film's atom first); contacts within 1.17 times their covalent radii and 0.7 Å of both atoms' shortest: Si–O 7.5 per nm² at 1.68–1.73 Å, C–Ti 7.5 per nm² at 2.06–2.60 Å", "structure": {"cell_A": [[-8.016, 4.013, 0.0], [-4.035, -8.027, 0.0], [0.0, 0.0, 50.4]], "symbols": "Ba O Ti O O Ba O Ti O O Ba O Ti O O Ba O Ti O O Ba O Ti O O Ba O Ti O O Ba O Ti O O Ba O Ti O O Ba O Ti O O Ba O Ti O O Ba O Ti O O Ba O Ti O O Ba O Ti O O Ba O Ti O O Ba O Ti O O Ba O Ti O O Ba O Ti O O Ba O Ti O O Ba O Ti O O Ba O Ti O O Ba O Ti O O Ba O Ti O O Ba O Ti O O Ba O Ti O O Ba O Ti O O Si C Si C Si C Si C Si C Si C Si C Si C Si C Si C Si C Si C Si C Si C Si C Si C Si C Si C Si C Si C Si C Si C Si C Si C Si C Si C Si C Si C Si C Si C Si C Si C Si C Si C Si C Si C Si C Si C Si C Si C Si C Si C Si C Si C Si C Si C Si C Si C Si C Si C Si C Si C Si C Si C Si C Si C Si C Si C Si C Si C Si C Si C Si C Si C Si C Si C Si C Si C Si C Si C Si C Si C", "substrate_atoms": 125, "positions_from_the_learned_potential_A": [[-8.03, -4.02, 6.76], [-5.97, -1.95, 6.71], [-6.05, -2.04, 8.6], [-5.99, -3.95, 8.62], [-7.97, -1.97, 8.62], [-8.03, -4.01, 10.65], [-5.97, -1.95, 10.64], [-6.07, -2.05, 12.61], [-5.98, -3.93, 12.61], [-7.95, -1.96, 12.61], [-8.03, -4.01, 14.6], [-5.97, -1.95, 14.6], [-6.07, -2.05, 16.59], [-5.98, -3.93, 16.59], [-7.95, -1.96, 16.59], [-8.03, -4.01, 18.57], [-5.97, -1.95, 18.57], [-6.05, -2.03, 20.55], [-5.96, -3.92, 20.67], [-7.97, -1.98, 20.61], [-7.77, -4.03, 22.72], [-6.07, -1.81, 22.63], [-6.06, -1.55, 24.52], [-6.31, -3.09, 25.37], [-8.06, -1.75, 24.33], [-8.02, -0.0, 6.76], [-5.96, 2.06, 6.71], [-6.04, 1.97, 8.6], [-5.98, 0.07, 8.62], [-7.96, 2.05, 8.62], [-8.02, 0.0, 10.65], [-5.96, 2.06, 10.64], [-6.06, 1.97, 12.61], [-5.97, 0.08, 12.61], [-7.94, 2.06, 12.61], [-8.02, 0.01, 14.6], [-5.96, 2.06, 14.6], [-6.06, 1.97, 16.59], [-5.97, 0.08, 16.59], [-7.94, 2.06, 16.59], [-8.02, 0.01, 18.57], [-5.96, 2.06, 18.57], [-6.02, 2.01, 20.39], [-5.97, 0.13, 20.59], [-7.84, 2.08, 20.6], [-8.16, 0.1, 22.54], [-6.12, 1.41, 23.49], [-5.7, 2.11, 25.09], [-5.49, -0.04, 25.66], [-1.27, -2.22, 25.5], [-4.02, -4.02, 6.76], [-1.96, -1.95, 6.71], [-2.04, -2.04, 8.6], [-9.99, 0.07, 8.62], [-3.95, -1.97, 8.62], [-4.02, -4.01, 10.65], [-1.96, -1.95, 10.64], [-2.05, -2.05, 12.61], [-9.98, 0.08, 12.61], [-3.94, -1.96, 12.61], [-4.02, -4.01, 14.6], [-1.96, -1.95, 14.6], [-2.05, -2.05, 16.59], [-9.98, 0.08, 16.59], [-3.94, -1.96, 16.59], [-4.02, -4.01, 18.57], [-1.96, -1.95, 18.57], [-2.1, -2.08, 20.58], [-2.0, -3.97, 20.56], [-4.01, -1.94, 20.57], [-3.83, -3.95, 22.81], [-1.91, -1.96, 22.34], [-2.85, -1.35, 25.47], [-2.56, -4.87, 25.44], [-4.15, -1.87, 24.28], [-4.01, -0.0, 6.76], [-5.98, -5.96, 6.71], [-6.06, -6.05, 8.6], [-1.97, 0.07, 8.62], [-7.98, -5.98, 8.62], [-4.01, 0.0, 10.65], [-5.98, -5.96, 10.64], [-6.08, -6.06, 12.61], [-1.96, 0.08, 12.61], [-7.96, -5.97, 12.61], [-4.01, 0.01, 14.6], [-5.98, -5.97, 14.6], [-6.08, -6.06, 16.59], [-1.96, 0.08, 16.59], [-7.96, -5.97, 16.59], [-4.01, 0.01, 18.57], [-5.98, -5.97, 18.57], [-5.96, -6.03, 20.39], [-1.98, 0.18, 20.61], [-7.94, -5.91, 20.72], [-3.96, 0.03, 22.45], [-5.58, -5.63, 23.58], [-5.65, -6.44, 25.17], [-2.32, 0.06, 24.36], [-7.92, -5.7, 25.49], [-8.01, 4.01, 6.76], [-9.98, -1.95, 6.71], [-10.07, -2.04, 8.6], [-10.0, -3.95, 8.62], [-3.96, -5.98, 8.62], [-12.04, -4.01, 10.65], [-9.98, -1.95, 10.64], [-10.08, -2.05, 12.61], [-10.0, -3.93, 12.61], [-3.95, -5.97, 12.61], [-12.05, -4.01, 14.6], [-9.98, -1.95, 14.6], [-10.08, -2.05, 16.59], [-10.0, -3.93, 16.59], [-3.95, -5.97, 16.59], [-12.05, -4.01, 18.57], [-9.98, -1.95, 18.57], [-10.03, -2.08, 20.7], [-9.98, -4.01, 20.68], [-4.06, -5.99, 20.64], [-8.03, 3.92, 22.73], [-10.1, -1.99, 22.53], [-9.64, -2.39, 24.91], [-9.86, -4.19, 24.34], [-4.01, -7.25, 25.54], [-8.42, -3.59, 43.45], [-6.97, -2.64, 43.69], [-5.94, -3.15, 42.25], [-9.64, -2.98, 42.2], [-8.62, -3.49, 40.64], [-6.93, -2.66, 40.67], [-5.94, -3.15, 39.14], [-9.62, -2.99, 39.14], [-8.62, -3.48, 37.61], [-6.93, -2.65, 37.61], [-5.94, -3.15, 36.08], [-9.61, -2.99, 36.08], [-8.62, -3.48, 34.55], [-6.93, -2.65, 34.56], [-5.94, -3.15, 33.03], [-9.61, -2.99, 33.03], [-8.62, -3.48, 31.48], [-6.93, -2.66, 31.49], [-5.93, -3.15, 29.95], [-9.6, -2.98, 29.95], [-8.6, -3.45, 28.37], [-6.89, -2.68, 28.38], [-5.74, -3.3, 26.93], [-9.64, -2.89, 26.92], [-4.41, -5.59, 43.45], [-2.97, -4.65, 43.69], [-9.95, -1.14, 42.25], [-5.63, -4.98, 42.2], [-4.61, -5.49, 40.64], [-2.92, -4.66, 40.67], [-9.95, -1.14, 39.14], [-5.61, -4.99, 39.14], [-4.61, -5.49, 37.61], [-2.93, -4.66, 37.61], [-9.95, -1.14, 36.08], [-5.6, -4.99, 36.08], [-4.61, -5.49, 34.55], [-2.93, -4.66, 34.56], [-9.95, -1.14, 33.03], [-5.6, -4.99, 33.03], [-4.61, -5.49, 31.5], [-2.93, -4.66, 31.5], [-9.95, -1.14, 29.97], [-5.6, -5.0, 29.98], [-4.62, -5.53, 28.43], [-2.98, -4.63, 28.46], [-9.91, -1.04, 27.01], [-5.65, -5.13, 26.96], [-5.73, 1.76, 43.45], [-8.32, -5.31, 43.69], [-7.29, -5.83, 42.25], [-6.95, 2.38, 42.2], [-5.93, 1.86, 40.64], [-8.28, -5.33, 40.67], [-7.29, -5.82, 39.14], [-6.93, 2.37, 39.14], [-5.93, 1.87, 37.61], [-8.28, -5.33, 37.61], [-7.28, -5.82, 36.08], [-6.92, 2.36, 36.08], [-5.93, 1.87, 34.55], [-8.28, -5.33, 34.56], [-7.28, -5.82, 33.03], [-6.92, 2.36, 33.03], [-5.93, 1.87, 31.5], [-8.28, -5.32, 31.5], [-7.29, -5.82, 29.99], [-6.93, 2.37, 29.98], [-5.96, 1.9, 28.44], [-8.33, -5.31, 28.46], [-7.29, -5.89, 27.07], [-6.88, 2.4, 26.85], [-1.72, -0.24, 43.45], [-4.31, -7.32, 43.69], [-11.3, -3.82, 42.25], [-2.94, 0.37, 42.2], [-1.92, -0.14, 40.64], [-4.27, -7.34, 40.67], [-11.3, -3.82, 39.14], [-2.92, 0.36, 39.14], [-1.92, -0.14, 37.61], [-4.27, -7.33, 37.61], [-11.29, -3.82, 36.08], [-2.91, 0.36, 36.08], [-1.92, -0.14, 34.55], [-4.27, -7.33, 34.56], [-11.29, -3.82, 33.03], [-2.91, 0.36, 33.03], [-1.91, -0.14, 31.5], [-4.27, -7.33, 31.5], [-11.28, -3.82, 29.97], [-2.91, 0.36, 29.99], [-1.91, -0.17, 28.45], [-4.27, -7.36, 28.45], [-11.25, -3.8, 26.93], [-2.95, 0.3, 26.99], [-7.08, -0.91, 43.45], [-5.63, 0.04, 43.69], [-4.6, -0.48, 42.25], [-8.3, -0.3, 42.2], [-7.27, -0.81, 40.64], [-5.59, 0.02, 40.67], [-4.6, -0.47, 39.14], [-8.27, -0.31, 39.14], [-7.27, -0.81, 37.61], [-5.59, 0.02, 37.61], [-4.6, -0.47, 36.08], [-8.27, -0.31, 36.08], [-7.27, -0.81, 34.55], [-5.59, 0.02, 34.56], [-4.6, -0.47, 33.03], [-8.27, -0.31, 33.03], [-7.27, -0.81, 31.51], [-5.6, 0.03, 31.52], [-4.6, -0.47, 30.01], [-8.27, -0.33, 30.0], [-7.28, -0.84, 28.43], [-5.65, 0.07, 28.54], [-4.66, -0.46, 27.11], [-8.29, -0.3, 27.07], [-3.07, -2.92, 43.45], [-1.62, -1.97, 43.69], [-8.61, 1.53, 42.25], [-4.29, -2.31, 42.2], [-3.26, -2.82, 40.64], [-1.58, -1.99, 40.67], [-8.61, 1.53, 39.14], [-4.26, -2.32, 39.14], [-3.26, -2.81, 37.61], [-1.58, -1.98, 37.61], [-8.6, 1.53, 36.08], [-4.26, -2.32, 36.08], [-3.26, -2.81, 34.55], [-1.58, -1.98, 34.56], [-8.6, 1.53, 33.03], [-4.26, -2.32, 33.03], [-3.26, -2.82, 31.51], [-1.58, -1.98, 31.5], [-8.6, 1.51, 29.97], [-4.25, -2.31, 30.0], [-3.24, -2.77, 28.46], [-1.55, -1.99, 28.44], [-8.47, 1.45, 26.92], [-4.23, -2.23, 27.02]], "relaxed_positions_A": [[-8.03, -4.02, 6.76], [-5.97, -1.95, 6.71], [-6.05, -2.04, 8.6], [-5.99, -3.95, 8.62], [-7.97, -1.97, 8.62], [-8.03, -4.01, 10.65], [-5.97, -1.95, 10.64], [-6.07, -2.05, 12.61], [-5.98, -3.93, 12.61], [-7.95, -1.96, 12.61], [-8.03, -4.01, 14.6], [-5.97, -1.95, 14.6], [-6.07, -2.05, 16.59], [-5.98, -3.93, 16.59], [-7.95, -1.96, 16.59], [-8.03, -4.01, 18.57], [-5.97, -1.95, 18.57], [-6.06, -2.03, 20.59], [-5.95, -3.93, 20.67], [-7.97, -1.98, 20.6], [-7.77, -4.04, 22.73], [-6.06, -1.82, 22.59], [-6.04, -1.58, 24.52], [-6.3, -3.11, 25.35], [-8.03, -1.77, 24.3], [-8.02, -0.0, 6.76], [-5.96, 2.06, 6.71], [-6.04, 1.97, 8.6], [-5.98, 0.07, 8.62], [-7.96, 2.05, 8.62], [-8.02, 0.0, 10.65], [-5.96, 2.06, 10.64], [-6.06, 1.97, 12.61], [-5.97, 0.08, 12.61], [-7.94, 2.06, 12.61], [-8.02, 0.01, 14.6], [-5.96, 2.06, 14.6], [-6.06, 1.97, 16.59], [-5.97, 0.08, 16.59], [-7.94, 2.06, 16.59], [-8.02, 0.01, 18.57], [-5.96, 2.06, 18.57], [-6.03, 2.01, 20.41], [-5.96, 0.12, 20.57], [-7.85, 2.08, 20.59], [-8.17, 0.1, 22.57], [-6.13, 1.45, 23.45], [-5.69, 2.11, 25.08], [-5.49, -0.04, 25.63], [-1.25, -2.22, 25.48], [-4.02, -4.02, 6.76], [-1.96, -1.95, 6.71], [-2.04, -2.04, 8.6], [-9.99, 0.07, 8.62], [-3.95, -1.97, 8.62], [-4.02, -4.01, 10.65], [-1.96, -1.95, 10.64], [-2.05, -2.05, 12.61], [-9.98, 0.08, 12.61], [-3.94, -1.96, 12.61], [-4.02, -4.01, 14.6], [-1.96, -1.95, 14.6], [-2.05, -2.05, 16.59], [-9.98, 0.08, 16.59], [-3.94, -1.96, 16.59], [-4.02, -4.01, 18.57], [-1.96, -1.95, 18.57], [-2.1, -2.09, 20.59], [-2.0, -3.97, 20.55], [-4.0, -1.95, 20.57], [-3.84, -3.98, 22.81], [-1.9, -1.96, 22.35], [-2.84, -1.37, 25.46], [-2.54, -4.86, 25.42], [-4.15, -1.89, 24.25], [-4.01, -0.0, 6.76], [-5.98, -5.96, 6.71], [-6.06, -6.05, 8.6], [-1.97, 0.07, 8.62], [-7.98, -5.98, 8.62], [-4.01, 0.0, 10.65], [-5.98, -5.96, 10.64], [-6.08, -6.06, 12.61], [-1.96, 0.08, 12.61], [-7.96, -5.97, 12.61], [-4.01, 0.01, 14.6], [-5.98, -5.97, 14.6], [-6.08, -6.06, 16.59], [-1.96, 0.08, 16.59], [-7.96, -5.97, 16.59], [-4.01, 0.01, 18.57], [-5.98, -5.97, 18.57], [-5.96, -6.02, 20.4], [-1.96, 0.17, 20.6], [-7.93, -5.91, 20.7], [-3.95, 0.04, 22.46], [-5.62, -5.68, 23.51], [-5.67, -6.44, 25.14], [-2.34, 0.05, 24.36], [-7.91, -5.69, 25.47], [-8.01, 4.01, 6.76], [-9.98, -1.95, 6.71], [-10.07, -2.04, 8.6], [-10.0, -3.95, 8.62], [-3.96, -5.98, 8.62], [-12.04, -4.01, 10.65], [-9.98, -1.95, 10.64], [-10.08, -2.05, 12.61], [-10.0, -3.93, 12.61], [-3.95, -5.97, 12.61], [-12.05, -4.01, 14.6], [-9.98, -1.95, 14.6], [-10.08, -2.05, 16.59], [-10.0, -3.93, 16.59], [-3.95, -5.97, 16.59], [-12.05, -4.01, 18.57], [-9.98, -1.95, 18.57], [-10.05, -2.08, 20.7], [-9.98, -4.01, 20.67], [-4.04, -5.99, 20.61], [-8.03, 3.9, 22.76], [-10.1, -1.98, 22.52], [-9.61, -2.4, 24.92], [-9.86, -4.18, 24.32], [-4.03, -7.25, 25.52], [-8.43, -3.58, 43.46], [-6.98, -2.63, 43.7], [-5.95, -3.14, 42.26], [-9.64, -2.97, 42.21], [-8.62, -3.48, 40.65], [-6.94, -2.65, 40.68], [-5.95, -3.14, 39.15], [-9.62, -2.98, 39.15], [-8.62, -3.48, 37.62], [-6.94, -2.65, 37.62], [-5.94, -3.14, 36.09], [-9.61, -2.98, 36.09], [-8.62, -3.48, 34.56], [-6.94, -2.65, 34.56], [-5.94, -3.14, 33.04], [-9.61, -2.98, 33.04], [-8.62, -3.47, 31.49], [-6.93, -2.65, 31.49], [-5.93, -3.15, 29.96], [-9.61, -2.98, 29.94], [-8.6, -3.45, 28.38], [-6.89, -2.68, 28.37], [-5.75, -3.29, 26.93], [-9.63, -2.89, 26.92], [-4.42, -5.59, 43.46], [-2.97, -4.64, 43.7], [-9.96, -1.14, 42.26], [-5.64, -4.98, 42.21], [-4.61, -5.49, 40.65], [-2.93, -4.66, 40.68], [-9.96, -1.14, 39.15], [-5.61, -4.99, 39.15], [-4.61, -5.48, 37.62], [-2.93, -4.65, 37.62], [-9.95, -1.14, 36.09], [-5.61, -4.99, 36.09], [-4.61, -5.48, 34.56], [-2.93, -4.65, 34.56], [-9.95, -1.14, 33.04], [-5.61, -4.99, 33.04], [-4.61, -5.48, 31.51], [-2.93, -4.65, 31.51], [-9.96, -1.13, 29.97], [-5.61, -5.0, 29.98], [-4.62, -5.53, 28.43], [-2.99, -4.62, 28.45], [-9.92, -1.03, 27.01], [-5.65, -5.12, 26.95], [-5.74, 1.77, 43.46], [-8.32, -5.31, 43.7], [-7.29, -5.82, 42.26], [-6.96, 2.38, 42.21], [-5.93, 1.87, 40.65], [-8.28, -5.32, 40.68], [-7.29, -5.82, 39.15], [-6.93, 2.37, 39.15], [-5.93, 1.87, 37.62], [-8.28, -5.32, 37.62], [-7.29, -5.82, 36.09], [-6.93, 2.37, 36.09], [-5.93, 1.87, 34.56], [-8.28, -5.32, 34.56], [-7.29, -5.82, 33.04], [-6.93, 2.37, 33.04], [-5.93, 1.87, 31.51], [-8.29, -5.32, 31.51], [-7.29, -5.81, 29.99], [-6.94, 2.38, 29.98], [-5.96, 1.9, 28.44], [-8.33, -5.31, 28.46], [-7.29, -5.89, 27.06], [-6.88, 2.41, 26.85], [-1.73, -0.24, 43.46], [-4.32, -7.31, 43.7], [-11.3, -3.81, 42.26], [-2.95, 0.37, 42.21], [-1.92, -0.14, 40.65], [-4.27, -7.33, 40.68], [-11.3, -3.81, 39.15], [-2.92, 0.37, 39.15], [-1.92, -0.13, 37.62], [-4.28, -7.33, 37.62], [-11.3, -3.81, 36.09], [-2.92, 0.36, 36.09], [-1.92, -0.13, 34.56], [-4.28, -7.33, 34.56], [-11.3, -3.81, 33.04], [-2.92, 0.36, 33.04], [-1.92, -0.13, 31.51], [-4.27, -7.33, 31.5], [-11.29, -3.81, 29.97], [-2.91, 0.37, 29.99], [-1.91, -0.16, 28.45], [-4.27, -7.35, 28.43], [-11.26, -3.78, 26.92], [-2.97, 0.31, 26.98], [-7.08, -0.9, 43.46], [-5.63, 0.04, 43.7], [-4.6, -0.47, 42.26], [-8.3, -0.29, 42.21], [-7.28, -0.8, 40.65], [-5.59, 0.03, 40.68], [-4.6, -0.47, 39.15], [-8.28, -0.3, 39.15], [-7.28, -0.8, 37.62], [-5.59, 0.03, 37.62], [-4.6, -0.47, 36.09], [-8.27, -0.3, 36.09], [-7.28, -0.8, 34.56], [-5.59, 0.03, 34.56], [-4.6, -0.47, 33.04], [-8.27, -0.3, 33.04], [-7.28, -0.81, 31.51], [-5.6, 0.03, 31.52], [-4.6, -0.46, 30.01], [-8.27, -0.32, 30.0], [-7.28, -0.83, 28.44], [-5.65, 0.07, 28.52], [-4.67, -0.45, 27.09], [-8.29, -0.28, 27.06], [-3.07, -2.91, 43.46], [-1.63, -1.96, 43.7], [-8.61, 1.54, 42.26], [-4.29, -2.3, 42.21], [-3.27, -2.81, 40.65], [-1.58, -1.98, 40.68], [-8.61, 1.54, 39.15], [-4.27, -2.31, 39.15], [-3.27, -2.81, 37.62], [-1.59, -1.98, 37.62], [-8.61, 1.54, 36.09], [-4.26, -2.31, 36.09], [-3.27, -2.81, 34.56], [-1.59, -1.98, 34.56], [-8.61, 1.54, 33.04], [-4.26, -2.31, 33.04], [-3.27, -2.81, 31.51], [-1.58, -1.98, 31.5], [-8.6, 1.52, 29.97], [-4.26, -2.3, 30.0], [-3.25, -2.77, 28.46], [-1.55, -1.98, 28.42], [-8.48, 1.48, 26.92], [-4.24, -2.23, 26.99]], "largest_force_eV_per_A": 0.068}, "notes_on_the_results": {"warnings": ["The slab of BaTiO₃ carries a field, by which its levels are put 0.32 eV lower at the interface than in its middle. The values are less sure for that.", "Alone, the slab of SiC has states deep in its gap, as a face that isn't fully reconstructed does. Its bare levels, the dipole and the work may therefore be far from a real surface's, and so may the line-up where the crystals hardly bond.", "The joined cell has next to no gap in r²SCAN, so the offsets depend on how the states there are filled.", "The joined cell has rearranged, moving an atom of O in BaTiO₃ by 1.7 Å, and another search could end elsewhere.", "The crystals have begun to react or mix, and the values include that. These atoms have lost at least half of their shortest bonds to their own crystal, and are bonded to the other: 4 O of BaTiO₃ (from Ti to Si)."]}, "run_times": ["structure search with the learned potential PET-MAD and D3 (269 atoms): 1,495 s on 16 vCPUs (AMD EPYC).", "r²SCAN+rVV10 potentials and edges of a bulk crystal in our DFT code, 2 runs (2 to 5 atoms): 6 to 17 s each on 16 vCPUs (Intel Xeon).", "HSE06 band edges of a bulk crystal in our DFT code, 2 runs (2 to 5 atoms): 8 to 19 s each on 16 vCPUs (Intel Xeon).", "r²SCAN+rVV10 relaxation of a slab in our DFT code, 3 runs (125 to 269 atoms): 45 to 502 s each on 16 vCPUs (AMD EPYC).", "r²SCAN+rVV10 single point of a slab in our DFT code (269 atoms): 536 s on 60 vCPUs (Intel Xeon).", "r²SCAN+rVV10 single point of a slab in our DFT code, 2 runs (125 to 144 atoms): 63 to 113 s each on 16 vCPUs (AMD EPYC, Intel Xeon)."]}